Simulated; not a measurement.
{"formula": "YSiTe3", "space_group": "P-31m", "property": "infrared spectrum", "method": {"name": "r²SCAN+rVV10, from the harmonic vibrations at Γ and the Born charges, with the response to a field in r²SCAN", "program": "dft", "known_error": "In our tests of r²SCAN on 200 measured infrared and Raman lines of 41 crystals, half of the frequencies were within 1.6% and nine in ten within 7%, soft ones worst, but no intensity was compared with a measurement."}, "notes": ["By symmetry, the optical modes are 3A1g + 5Eg, seen in Raman spectra alone; 3A2u + 4Eu, seen in infrared spectra alone; and A1u + 2A2g, seen in neither.", "Only a few kinds of bond are examined in naming a mode's motion, so it may also stretch others.", "The lines are at their harmonic, transverse frequencies. Stability away from Γ wasn't calculated. Intensities are areas, averaged over directions and for a mole of the formula as it's written. A relative one has the largest as 100, and is null where symmetry forbids the line. Brackets give the direction of the field that is absorbed. Only the main shares of the kinetic energy are given.", "The values leave out spin–orbit coupling.", "The remaining notes are on the crystal's structure and ground state.", "Without spin–orbit coupling, a narrow gap in r²SCAN+rVV10 of a compound of Sb, Te, Hg or Tl can be too wide as well as too narrow.", "With spin–orbit coupling a gap in r²SCAN+rVV10 is usually too narrow, so it needn't be nearer the real one than the gap without."], "caution": "Some of these results are doubtful; see the notes after them.", "values": {"infrared_active_lines": 7, "strongest_line_cm-1": 141, "its_intensity_km_per_mol": 522, "total_intensity_km_per_mol": 1087, "highest_polar_longitudinal_frequency_cm-1": 361, "lines": [{"frequency_cm-1": 37, "symmetry": "A2g", "relative_intensity": null, "raman_active": false, "kinetic_energy": "Te 75%, Y 25%", "motion": "turns Si₂Te₆ groups"}, {"frequency_cm-1": 70, "symmetry": "Eu (⊥ c)", "relative_intensity": 0, "raman_active": false, "kinetic_energy": "Te 84%", "motion": "bends Si₂Te₆ groups"}, {"frequency_cm-1": 76, "symmetry": "Eg", "relative_intensity": null, "raman_active": true, "kinetic_energy": "Te 86%", "motion": "bends Si₂Te₆ groups"}, {"frequency_cm-1": 83, "symmetry": "Eg", "relative_intensity": null, "raman_active": true, "kinetic_energy": "Te 90%", "motion": "turns Si₂Te₆ groups"}, {"frequency_cm-1": 89, "symmetry": "A2u (∥ c)", "relative_intensity": 0, "raman_active": false, "kinetic_energy": "Te 63%, Si 22%", "motion": "bends Si₂Te₆ groups"}, {"frequency_cm-1": 95, "symmetry": "A1u", "relative_intensity": null, "raman_active": false, "kinetic_energy": "Te 100%", "motion": "bends Si₂Te₆ groups"}, {"frequency_cm-1": 103, "symmetry": "Eg", "relative_intensity": null, "raman_active": true, "kinetic_energy": "Te 94%", "motion": "bends Si₂Te₆ groups"}, {"frequency_cm-1": 110, "symmetry": "Eu (⊥ c)", "relative_intensity": 0, "raman_active": false, "kinetic_energy": "Te 98%", "motion": "bends Si₂Te₆ groups"}, {"frequency_cm-1": 112, "symmetry": "A1g", "relative_intensity": null, "raman_active": true, "kinetic_energy": "Te 100%", "motion": "bends Si₂Te₆ groups"}, {"frequency_cm-1": 141, "symmetry": "Eu (⊥ c)", "relative_intensity": 100, "raman_active": false, "kinetic_energy": "Y 71%, Te 29%", "motion": "stretches Y–Te"}, {"frequency_cm-1": 143, "symmetry": "A2g", "relative_intensity": null, "raman_active": false, "kinetic_energy": "Y 75%, Te 25%", "motion": "stretches Y–Te"}, {"frequency_cm-1": 145, "symmetry": "A1g", "relative_intensity": null, "raman_active": true, "kinetic_energy": "Te 99%", "motion": "stretches Si–Te symmetrically"}, {"frequency_cm-1": 161, "symmetry": "Eg", "relative_intensity": null, "raman_active": true, "kinetic_energy": "Y 79%, Te 21%", "motion": "stretches Y–Te"}, {"frequency_cm-1": 182, "symmetry": "A2u (∥ c)", "relative_intensity": 4, "raman_active": false, "kinetic_energy": "Y 57%, Te 37%", "motion": "stretches Y–Te"}, {"frequency_cm-1": 240, "symmetry": "A2u (∥ c)", "relative_intensity": 5, "raman_active": false, "kinetic_energy": "Si 66%, Te 23%", "motion": "stretches Si–Te symmetrically"}, {"frequency_cm-1": 348, "symmetry": "Eu (⊥ c)", "relative_intensity": 98, "raman_active": false, "kinetic_energy": "Si 88%", "motion": "stretches Si–Te antisymmetrically"}, {"frequency_cm-1": 348, "symmetry": "Eg", "relative_intensity": null, "raman_active": true, "kinetic_energy": "Si 90%", "motion": "stretches Si–Te antisymmetrically"}, {"frequency_cm-1": 507, "symmetry": "A1g", "relative_intensity": null, "raman_active": true, "kinetic_energy": "Si 99%", "motion": "stretches Si–Si"}]}, "structure": {"cell": {"a": 7.253, "c": 7.291}, "sites": [["Y", "2c", "1/3", "2/3", 0], ["Si", "2e", 0, 0, 0.1581], ["Te", "6k", 0.3307, 0, 0.2649]], "relaxed_in": "r²SCAN+rVV10", "starting_structure": "a guess, made by putting other elements into another crystal's structure, and relaxing or resizing it with learned potentials"}, "ground_state": {"method": "r²SCAN+rVV10", "program": "dft", "energy_above_hull_meV_per_atom": 7, "magnetic_order": "none"}, "notes_on_the_results": {"notes": ["The second strongest line, at 348 cm⁻¹, is 98% as strong as the strongest, so a small error could make them change places.", "The Born charges, as means over directions and each element's atoms, are 3.19 for Y, 1.89 for Si and −1.69 for Te. A line's dipole needn't follow from the mean Born charges, since their principal values run from 1.65 to 3.96 for Y, from 0.47 to 2.60 for Si and from −2.41 to −0.66 for Te.", "The remaining notes are on the crystal's structure and ground state.", "The crystal lies 7 meV per atom above another structure of this formula, one from our own calculations in space group P-1."]}, "run_times": {"this_property": ["r²SCAN+rVV10 finite-difference Γ-point phonons with their ground state (10 atoms, 81 k-points): 37 s on 16 vCPUs (AMD EPYC).", "r²SCAN DFPT permittivity and Born charges with their ground state (10 atoms, 81 k-points, 375-point k-mesh for the density and further k-points of its own for the field's response): 77 s on 16 vCPUs (AMD EPYC).", "Together these used 30 vCPU-minutes."]}}